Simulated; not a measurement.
{"material": "Pbcn BiVO₄(010) on Pbca HfO₂(010)", "family": "junctions of semiconductors and insulators", "design": {"substrate": "HfO2 Pbca", "film": "BiVO4 Pbcn", "fit": 1}, "method": "One abrupt interface between two stoichiometric slabs in vacuum, at 0 K, with the film strained to the substrate. Indices are on the axes of each space group's standard setting. Each crystal was relaxed beforehand in r²SCAN+rVV10 in VASP. The learned potential PET-MAD ranked its faces and endings, and with D3 chose the arrangement, and but for magnetic metals and some other magnets set the film's thinning and inner displacements and each slab's far face, which DFT holds as they are. r²SCAN+rVV10 in our DFT code (PAW, 480 eV, dipole correction) relaxed up to 6 Å on each side of the interface, and the same atoms of each slab alone, for up to three pairs of endings. The values are those of the pair with the highest work of separation less the cost of its two cuts, which is the potential's less what the bare slabs gain in DFT. Band edges are those of the unstrained bulk crystals in HSE06, plus any spin–orbit shift from r²SCAN in VASP, lined up by the atoms' potentials in each slab's middle, and followed to the interface along any field there.", "check_against_measurements": {"summary": "The valence offsets were compared with published measurements on 103 pairs, whatever face was measured, and the conduction offsets on 40, many of them derived from measured gaps. They were 0.91 and 0.93 eV off (root mean square). Half of the valence offsets were within 0.38 eV, but 19 missed by over 1 eV, and the worst by 3.9 eV. Sorted afterwards, those with a face that is said to be made neutral by a partly filled plane, or with a warning of a field, did no better than predicting no change, and those with a gap of over 6 eV were about 1.2 eV off. The work and the dipole are unchecked. About a fifth of the library was added after this comparison: most of its magnets, ordered alloys and semimetals, every crystal of over 24 atoms, and those with Pr, Nd or a noble gas.", "properties": {"valence offset": {"bar": "missed, with a mean error in a change of 0.92 eV, against a bar of 0.35 and 1.76 for predicting no change", "least_change_taken_as_resolved": "0.95 eV"}, "conduction offset": {"bar": "missed, with a mean error in a change of 0.70 eV, against a bar of 0.35 and 1.42 for predicting no change", "least_change_taken_as_resolved": "0.95 eV"}}}, "warnings": ["Nothing tests how far the two crystals would react in time, or whether this interface could be grown. Other faces, endings or oxygen contents can give very different values."], "caution": "Some of these results are doubtful; see the notes after them.", "substrate": {"formula": "HfO2", "space_group": "Pbca", "lattice_lengths_A": [5.037, 9.968, 5.214], "face": "(010)", "cells_in_the_ending": 1, "outer_planes_before_relaxing": "O₂, Hf₂ at 0.9 Å, O₂ at 1.8 Å, O₂ at 2.3 Å", "on_the_relaxed_bare_face": "each element's outermost atom lies at a depth of 0.0 Å for O and 1.0 Å for Hf", "hse06_gap_eV": 6.01, "r2scan_rvv10_gap_without_spin_orbit_coupling_eV": 4.88, "spin_orbit_coupling_included": true, "bare_ionisation_energy_eV": 8.65, "bare_electron_affinity_eV": 2.64}, "film": {"formula": "BiVO4", "space_group": "Pbcn", "lattice_lengths_A": [5.014, 11.925, 5.257], "face": "(010)", "cells_in_the_ending": 1, "outer_planes_before_relaxing": "O₂, BiV at 1.0 Å, O₂ at 1.9 Å, O₂ at 2.7 Å", "on_the_relaxed_bare_face": "each element's outermost atom lies at a depth of 0.0 Å for O, 1.0 Å for V and 1.0 Å for Bi", "note": "The lattice lengths are the unstrained crystal's, and the bare levels the strained film's.", "hse06_gap_eV": 3.55, "r2scan_rvv10_gap_without_spin_orbit_coupling_eV": 2.7, "spin_orbit_coupling_included": true, "bare_ionisation_energy_eV": 8.16, "bare_electron_affinity_eV": 4.62}, "fit": "1 cell of BiVO₄(010) on 1 of HfO₂(010), with [100] along [100], in 26.3 Å² and 96 atoms; the film is strained by +0.5% and −0.8% in the plane and +0.1% along its normal", "values": {"valence_offset_eV": 0.39, "conduction_offset_eV": -2.07, "work_of_separation_J_per_m2": 2.1, "shortest_distance_across_A": 2.12, "interface_dipole_eV": -0.09, "alignment": "straddling (type I), with the lower conduction edge in BiVO₄ and the higher valence edge in BiVO₄"}, "standard_errors": {}, "definitions": {"valence_offset_eV": "The film's valence edge less the substrate's.", "conduction_offset_eV": "The film's conduction edge less the substrate's.", "work_of_separation_J_per_m2": "The energy to part the interface into two relaxed slabs, with the film still strained.", "shortest_distance_across_A": "The shortest distance between an atom of the substrate and one of the film.", "interface_dipole_eV": "How far joining raises the film's levels against the substrate's, from where a common vacuum level puts them."}, "search": ["the learned potential PET-MAD, with D3's dispersion, relaxed 32 placings, and has a work of separation of 2.11 J/m² for this one", "HfO₂ ends, before relaxing and in one cell of its face, in O₂, Hf₂ at 0.9 Å, O₂ at 1.8 Å, O₂ at 2.3 Å", "BiVO₄ ends, before relaxing and in one cell of its face, in O₂, BiV at 1.0 Å, O₂ at 1.9 Å, O₂ at 2.7 Å"], "other_endings": [], "bonding": "shortest distance across 2.12 Å (O–Hf, the film's atom first); contacts within 1.17 times their covalent radii and 0.7 Å of both atoms' shortest: O–Hf 7.6 per nm² at 2.12–2.15 Å, Bi–O 7.6 per nm² at 2.33–2.37 Å", "structure": {"cell_A": [[5.037, 0.0, 0.0], [0.0, 5.214, 0.0], [0.0, 0.0, 56.0]], "symbols": "O O Hf Hf O O O O Hf Hf O O O O Hf Hf O O O O Hf Hf O O O O Hf Hf O O O O Hf Hf O O O O Hf Hf O O O O Hf Hf O O O O Bi V O O O O V Bi O O O O Bi V O O O O V Bi O O O O Bi V O O O O V Bi O O O O Bi V O O O O V Bi O O", "substrate_atoms": 48, "positions_from_the_learned_potential_A": [[4.57, 4.41, 6.66], [2.06, 3.42, 6.65], [3.69, 2.94, 7.66], [1.17, 4.88, 7.66], [2.49, 1.2, 8.47], [5.0, 1.41, 8.47], [2.56, 3.92, 9.08], [0.04, 3.9, 9.08], [1.27, 2.38, 9.92], [3.79, 0.23, 9.92], [0.63, 0.66, 10.86], [3.15, 1.95, 10.86], [3.17, 4.57, 11.68], [0.65, 3.25, 11.68], [3.81, 2.79, 12.62], [1.29, 5.03, 12.62], [5.02, 1.24, 13.53], [2.51, 1.36, 13.53], [0.01, 3.97, 14.0], [2.53, 3.85, 14.0], [1.23, 2.42, 14.91], [3.75, 0.18, 14.91], [1.86, 0.64, 15.85], [4.37, 1.96, 15.85], [4.37, 4.57, 16.67], [1.86, 3.25, 16.67], [3.75, 2.79, 17.6], [1.23, 5.03, 17.6], [2.53, 1.24, 18.52], [0.01, 1.36, 18.52], [2.51, 3.97, 18.98], [5.02, 3.85, 18.98], [1.29, 2.42, 19.9], [3.81, 0.18, 19.9], [0.65, 0.64, 20.83], [3.17, 1.95, 20.85], [3.17, 4.55, 21.65], [0.64, 3.26, 21.64], [3.8, 2.8, 22.61], [1.29, 5.01, 22.58], [0.02, 1.27, 23.48], [2.52, 1.33, 23.48], [5.03, 4.01, 23.97], [2.5, 3.84, 24.01], [1.19, 2.37, 24.92], [3.75, 0.24, 24.85], [2.01, 0.76, 25.89], [4.37, 2.02, 25.74], [3.9, 2.7, 49.34], [2.37, 0.48, 49.35], [0.63, 4.18, 48.38], [3.15, 1.58, 48.39], [4.43, 0.68, 47.49], [1.88, 2.47, 47.46], [1.84, 5.04, 46.63], [4.46, 3.32, 46.63], [3.15, 4.18, 45.8], [0.63, 1.57, 45.67], [2.41, 3.09, 44.75], [3.88, 0.05, 44.76], [1.43, 0.55, 43.41], [4.87, 2.6, 43.41], [3.15, 4.18, 42.52], [0.63, 1.57, 42.33], [1.9, 2.47, 41.48], [4.39, 0.67, 41.49], [4.39, 3.28, 40.7], [1.89, 5.08, 40.71], [0.63, 4.18, 39.86], [3.14, 1.58, 39.67], [4.87, 5.2, 38.78], [1.43, 3.16, 38.78], [3.94, 2.6, 37.45], [2.35, 0.55, 37.44], [0.63, 4.18, 36.55], [3.15, 1.58, 36.37], [4.42, 0.68, 35.52], [1.88, 2.48, 35.51], [1.88, 5.08, 34.74], [4.42, 3.28, 34.73], [3.15, 4.18, 33.89], [0.63, 1.57, 33.7], [2.35, 3.16, 32.81], [3.94, 5.2, 32.81], [1.38, 0.49, 31.47], [4.88, 2.62, 31.5], [3.15, 4.2, 30.65], [0.64, 1.59, 30.42], [2.0, 2.46, 29.7], [4.43, 0.66, 29.57], [4.65, 3.23, 28.85], [1.79, 5.13, 28.71], [0.59, 4.21, 27.85], [3.16, 1.59, 27.75], [4.44, 4.91, 26.82], [1.57, 3.21, 26.83]], "relaxed_positions_A": [[4.57, 4.41, 6.66], [2.06, 3.42, 6.65], [3.69, 2.94, 7.66], [1.17, 4.88, 7.66], [2.49, 1.2, 8.47], [5.0, 1.41, 8.47], [2.56, 3.92, 9.08], [0.04, 3.9, 9.08], [1.27, 2.38, 9.92], [3.79, 0.23, 9.92], [0.63, 0.66, 10.86], [3.15, 1.95, 10.86], [3.17, 4.57, 11.68], [0.65, 3.25, 11.68], [3.81, 2.79, 12.62], [1.29, 5.03, 12.62], [5.02, 1.24, 13.53], [2.51, 1.36, 13.53], [0.01, 3.97, 14.0], [2.53, 3.85, 14.0], [1.23, 2.42, 14.91], [3.75, 0.18, 14.91], [1.86, 0.64, 15.85], [4.37, 1.96, 15.85], [4.37, 4.57, 16.67], [1.86, 3.25, 16.67], [3.75, 2.79, 17.6], [1.23, 5.03, 17.6], [2.53, 1.24, 18.52], [0.01, 1.36, 18.52], [2.51, 3.97, 18.98], [5.02, 3.85, 18.98], [1.29, 2.42, 19.9], [3.81, 0.18, 19.9], [0.66, 0.64, 20.83], [3.18, 1.96, 20.84], [3.18, 4.56, 21.66], [0.65, 3.25, 21.65], [3.8, 2.8, 22.6], [1.29, 5.01, 22.58], [0.02, 1.26, 23.47], [2.52, 1.33, 23.48], [5.04, 4.01, 23.97], [2.51, 3.84, 24.01], [1.19, 2.38, 24.9], [3.75, 0.23, 24.84], [2.01, 0.77, 25.9], [4.37, 2.02, 25.73], [3.91, 2.71, 49.35], [2.38, 0.49, 49.35], [0.64, 4.19, 48.39], [3.16, 1.59, 48.39], [4.44, 0.69, 47.5], [1.89, 2.48, 47.47], [1.85, 5.05, 46.64], [4.47, 3.33, 46.63], [3.16, 4.19, 45.81], [0.64, 1.58, 45.67], [2.42, 3.1, 44.76], [3.89, 0.06, 44.77], [1.44, 0.57, 43.42], [4.88, 2.61, 43.42], [3.16, 4.19, 42.53], [0.64, 1.58, 42.34], [1.9, 2.48, 41.49], [4.4, 0.69, 41.5], [4.4, 3.29, 40.71], [1.9, 5.09, 40.71], [0.64, 4.19, 39.86], [3.15, 1.59, 39.67], [4.88, 5.21, 38.79], [1.44, 3.17, 38.79], [3.95, 2.61, 37.45], [2.36, 0.56, 37.45], [0.64, 4.19, 36.56], [3.16, 1.59, 36.37], [4.43, 0.69, 35.53], [1.89, 2.49, 35.52], [1.89, 5.1, 34.74], [4.43, 3.29, 34.74], [3.16, 4.19, 33.89], [0.64, 1.58, 33.71], [2.36, 3.17, 32.82], [3.95, 5.21, 32.82], [1.4, 0.48, 31.49], [4.89, 2.62, 31.51], [3.17, 4.21, 30.65], [0.66, 1.59, 30.43], [2.03, 2.46, 29.73], [4.46, 0.68, 29.55], [4.7, 3.25, 28.86], [1.83, 5.12, 28.7], [0.62, 4.23, 27.84], [3.18, 1.6, 27.74], [4.44, 4.93, 26.82], [1.56, 3.23, 26.8]], "largest_force_eV_per_A": 0.022}, "notes_on_the_results": {"known_limit": "Pbcn BiVO₄'s gap here, which adds spin–orbit shifts from r²SCAN in VASP to HSE06's edges at a set of k-points, is probably wider than HSE06's own. "}, "run_times": ["structure search with the learned potential PET-MAD and D3 (96 atoms): 282 s on 16 vCPUs (AMD EPYC).", "r²SCAN+rVV10 potentials and edges of a bulk crystal in our DFT code, 2 runs (24 atoms): 9 to 12 s each on 16 vCPUs (AMD EPYC, Intel Xeon).", "HSE06 band edges of a bulk crystal in our DFT code, 2 runs (24 atoms): 12 to 25 s each on 60 vCPUs (AMD EPYC).", "r²SCAN+rVV10 relaxation of a slab in our DFT code, 3 runs (48 to 96 atoms): 46 to 361 s each on 16 vCPUs (AMD EPYC, Intel Xeon).", "r²SCAN+rVV10 single point of a slab in our DFT code, 3 runs (48 to 96 atoms): 20 to 93 s each on 16 vCPUs (AMD EPYC)."]}